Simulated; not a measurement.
{"property": "nucleation of a metal on a surface: a small cluster, flat against heaped", "metal": "Al", "atoms": 6, "substrate": "bare TaC(100)", "series": ["Al clusters on bare TaC(100), by the number of atoms", "Clusters of 6 atoms on bare TaC(100), by the metal", "Clusters of 6 Al atoms, by the substrate"], "slab": "The slab was cut from the bulk crystal, with 4 atomic layers. The lowest 2 are held at the bulk's places. Its cell has 104 atoms. ", "method": "Plane-wave PAW DFT, with a dipole correction, a 3×3 k-mesh and 0.15 eV of Gaussian smearing, from which the energies are extrapolated to none. r²SCAN+rVV10 (cutoff 450 eV) chose the structures. RPBE (420 eV) and PBEsol (420 eV) relaxed those again wherever they give a value, with no wider search. All are on r²SCAN+rVV10's lattice. In the DFT code each final energy had a search for lower electronic states with collinear spins, which doesn't try every magnetic order. There is no spin–orbit, zero-point or thermal term, and no vibrations were calculated. The free atom is in each method's lowest state, which needn't be the real atom's.", "search": "The learned potentials PET-MAD-S v1.6.0 and PET-OMat-S v1.0.0 (with D3) and a third one relaxed 490 random, grown and altered starts, and any that split or came within 4.3 Å of its periodic image was dropped. r²SCAN+rVV10 at 450 eV on a 2×2 k-mesh shifted off Γ began to relax 23 of their low structures, and went on with 7, of which 3 had the full settings. A potential also chose some of the relaxations' steps, but every structure here ends on DFT's own forces (at most 0.06 eV/Å, or 0.08 in the other relaxed methods).", "definitions": "A cluster is heaped if an atom sits on top of others, or stands over 1.2 Å above one and clearly further from the slab, so an upright one counts. Any other is called flat, and can be tilted, puckered or even three-dimensional. Either may be a saddle. One under which a bond of the slab has parted counts apart, as reacted. Reactions, alloying and defects weren't searched for. But for their difference, the energies are of the lower of flat and heaped, and a positive binding is a gain.", "known_errors": "This method missed our own marks against measurements. In r²SCAN+rVV10, dimers' binding on metals had a median error of 47% (0.09 eV; always guessing the measured median gives 34%), too strong in 6 of 14, with the right sign in 10 of 11 changes over 0.1 eV. Lone atoms' binding, nearly all on metals, had a median error of 26% (0.53 eV; always guessing the measured median gives 15%), too strong in 21 of 26, with the right sign in 48 of 62 changes over 0.1 eV. Whether the flat cluster of six is the lower gave the observed wetting in 50 of 59 pairs, and wrongly said 'wets' in 9 and 'does not wet' in 0, while guessing that metals alone are wetted gets 50. No nitride, silica or passivated face was among these. A search of twice the effort from another seed, on 25 random pairs of this sort, ended over 0.1 eV lower for 8 of 129 structures and as much higher for 1 (by at most 1.2 eV, or 11% of that one's binding against free atoms). It found 6 forms that the first hadn't, and missed 3. With a denser mesh (and a metal one layer thicker) or a wider sheet, the binding per atom of 12 clusters of four against free atoms moved by at most 0.09 eV (2%). Heaped less flat moved by at most 0.11 eV (10% of its mean size), but for one case whose new search missed the lowest heap, by 2.0 eV.", "doubts": ["Some of these results are doubtful; see the notes after them."], "energies_eV": {"heaped less flat, for the whole cluster (positive if flat is lower)": {"r²SCAN+rVV10": 0.08, "RPBE": -0.05, "PBEsol": 0.16}, "binding per atom, against lone adatoms": {"r²SCAN+rVV10": 0.32, "RPBE": 0.34, "PBEsol": 0.36}, "binding of the last atom, against a lone adatom": {"r²SCAN+rVV10": 0.47, "RPBE": 0.38, "PBEsol": 0.55}, "energy per atom over the bulk metal": {"r²SCAN+rVV10": 0.07, "RPBE": 0.16, "PBEsol": 0.07}, "binding per atom, against free atoms": {"r²SCAN+rVV10": 3.67, "RPBE": 2.99, "PBEsol": 3.74}, "binding against two clusters, of 4 and 2 atoms": {"r²SCAN+rVV10": 0.1, "RPBE": 0.16, "PBEsol": 0.23}, "binding against two clusters, of 3 and 3 atoms": {"r²SCAN+rVV10": 0.32, "RPBE": 0.38, "PBEsol": 0.47}}, "agreement_on_the_sign": {"heaped less flat, for the whole cluster (positive if flat is lower)": "too close to tell, as a value is within 0.05 eV of zero", "binding per atom, against lone adatoms": "all 3 methods agree"}, "structures_in_r²SCAN+rVV10": {"surface_cell_ang": [[11.35, 0.0], [0.0, 11.35]], "flat": {"shape": "planar", "raised_atoms": 0, "distances_between_neighbours_ang": [2.86, 2.86, 2.86, 2.96, 2.96, 2.98, 2.98], "each_atom's_nearest_in_the_slab_ang": ["C 2.04", "C 2.02", "C 2.03", "C 2.04", "C 2.02", "C 2.03"], "heights_over_the_clean_slab's_highest_atom_but_H_ang": [1.96, 1.95, 1.95, 1.96, 1.95, 1.95], "largest_move_of_a_slab_atom_but_H_ang": 0.12, "bader_charge_e": 3.63, "atoms'_Hirshfeld_moments_muB": [0.0, 0.0, 0.0, 0.0, 0.0, 0.0], "moment_of_the_cell_muB": 0.0, "work_function_eV": 4.33, "binding_within_the_cluster_lifted_off_and_frozen_eV": 9.9, "binding_of_that_frozen_cluster_to_the_slab_eV": 12.12, "distance_to_its_periodic_image_ang": 4.9, "atoms_from_its_middle_ang": ["Al -0.80 -1.19 0.01", "Al 3.27 -0.45 0.00", "Al 1.69 -2.83 0.00", "Al 0.80 1.19 0.01", "Al -3.27 0.45 0.00", "Al -1.69 2.83 0.00"], "nearest_slab_atoms_ang": ["C -3.48 0.43 -2.01", "C 3.48 -0.43 -2.01", "C -1.74 3.04 -2.02", "C 1.74 -3.04 -2.02", "C -0.88 -1.32 -2.03", "C 0.88 1.32 -2.03", "Ta -1.31 0.87 -2.12", "Ta 1.31 -0.87 -2.12", "Ta -0.47 -3.54 -2.07", "Ta 0.47 3.54 -2.07", "Ta 3.09 1.82 -2.08", "Ta -3.09 -1.82 -2.08", "Ta -3.99 2.67 -2.09", "Ta 3.99 -2.67 -2.09", "Ta -5.68 0.00 -2.00", "Ta -2.19 5.25 -2.08", "Ta 2.19 -5.25 -2.08"]}, "heaped": {"shape": "three-dimensional", "raised_atoms": 1, "distances_between_neighbours_ang": [2.59, 2.6, 2.67, 2.67, 2.77, 2.97, 3.03, 3.06], "each_atom's_nearest_in_the_slab_ang": ["C 2.01", "C 2.05", "C 2.04", "C 2.03", "Ta 3.34", "C 2.04"], "heights_over_the_clean_slab's_highest_atom_but_H_ang": [1.92, 1.97, 1.95, 1.95, 3.27, 1.95], "largest_move_of_a_slab_atom_but_H_ang": 0.14, "bader_charge_e": 3.12, "atoms'_Hirshfeld_moments_muB": [0.0, 0.0, 0.0, 0.0, 0.0, 0.0], "moment_of_the_cell_muB": 0.0, "work_function_eV": 4.47, "binding_within_the_cluster_lifted_off_and_frozen_eV": 10.2, "binding_of_that_frozen_cluster_to_the_slab_eV": 11.75, "distance_to_its_periodic_image_ang": 4.6, "atoms_from_its_middle_ang": ["Al 3.94 -1.11 -0.25", "Al 1.57 0.33 -0.20", "Al -1.48 2.46 -0.22", "Al -2.92 -0.13 -0.22", "Al -0.66 0.38 1.11", "Al -0.44 -1.93 -0.22"], "nearest_slab_atoms_ang": ["C 3.98 -1.05 -2.26", "C -2.96 -0.19 -2.25", "C -0.37 -1.94 -2.25", "C -1.22 2.42 -2.24", "C 1.40 0.68 -2.21", "Ta 1.83 -1.60 -2.31", "Ta -3.49 2.03 -2.29", "Ta -0.79 0.26 -2.23", "Ta -1.70 4.62 -2.28", "Ta 6.19 -0.64 -2.20", "Ta -2.58 -2.44 -2.29", "Ta 3.60 1.17 -2.29", "Ta 4.45 -3.29 -2.29", "Ta 0.06 -4.16 -2.29", "Ta 0.98 2.93 -2.31"]}}, "lone_adatom": {"binding_against_the_free_atom_eV": {"r²SCAN+rVV10": 3.35, "RPBE": 2.65, "PBEsol": 3.38}, "in_r²SCAN+rVV10": {"each_atom's_nearest_in_the_slab_ang": ["C 1.99"], "heights_over_the_clean_slab's_highest_atom_but_H_ang": [1.88], "largest_move_of_a_slab_atom_but_H_ang": 0.11, "bader_charge_e": 0.61, "atoms'_Hirshfeld_moments_muB": [0.0], "moment_of_the_cell_muB": 0.0, "work_function_eV": 4.02}}, "free_atom's_unpaired_electrons": {"r²SCAN+rVV10": 1.0, "RPBE": 1.0, "PBEsol": 1.0}, "bulk_metal_cohesive_energy_eV": {"r²SCAN+rVV10": 3.74, "RPBE": 3.16, "PBEsol": 3.81}, "clean_slab_in_r²SCAN+rVV10": {"work_function_eV": 3.57}, "other_runs": "Those of the lone adatom, the clean slab and the other references are in this pair's record of two atoms, and each smaller cluster's in its own.", "notes_on_the_results": {"doubts": ["With 5 Al a learned potential gave a lower structure that came too near its periodic image, such as an endless chain, so a larger cell may hold a lower and longer shape."]}, "run_times": ["relaxations with a learned potential, and not DFT, 5 runs (110 atoms): 1 to 13 s each on one shared H100.", "search for a cluster's structures on the learned potential PET-MAD-S v1.6.0 (110 atoms): 458 s on 8 vCPUs (AMD EPYC).", "search for a cluster's structures on the learned potential PET-OMat-S v1.0.0 (110 atoms): 324 s on 8 vCPUs (AMD EPYC).", "r²SCAN+rVV10 points of a first look at a cluster, in the DFT code, 9 runs (110 atoms): 11 to 36 s each on one H100.", "r²SCAN+rVV10 points of a first look at a cluster (first steps chosen on PET-OMat-S v1.0.0, corrected to them), in the DFT code, 9 runs (110 atoms): 17 to 24 s each on one H100.", "r²SCAN+rVV10 points of a first look at a cluster (first steps chosen on PET-MAD-S v1.6.0, corrected to them), in the DFT code, 5 runs (110 atoms): 20 to 35 s each on one H100.", "r²SCAN+rVV10 points that relax a cluster (first steps chosen on PET-MAD-S v1.6.0, corrected to them), in the DFT code, 3 runs (110 atoms): 16 to 31 s each on one H100.", "r²SCAN+rVV10 points that relax a cluster (first steps chosen on PET-OMat-S v1.0.0, corrected to them), in the DFT code, 3 runs (110 atoms): 20 to 34 s each on one H100.", "r²SCAN+rVV10 points that relax a cluster, with the search for lower states (first steps chosen on PET-MAD-S v1.6.0, corrected to them), in the DFT code, 2 runs (110 atoms): 60 to 69 s each on one H100.", "r²SCAN+rVV10 points that relax a cluster, with the search for lower states (first steps chosen on PET-OMat-S v1.0.0, corrected to them), in the DFT code (110 atoms): 51 s on one H100.", "RPBE points that relax a cluster, with the search for lower states (first steps chosen on PET-MAD-S v1.6.0, corrected to them), in the DFT code, 2 runs (110 atoms): 38 to 41 s each on one H100.", "PBEsol points that relax a cluster, with the search for lower states (first steps chosen on PET-MAD-S v1.6.0, corrected to them), in the DFT code, 2 runs (110 atoms): 53 to 54 s each on one H100.", "r²SCAN+rVV10 single points of a cluster lifted off its slab, with the search for lower states, in the DFT code, 2 runs (6 atoms): 15 to 23 s each on one H100."]}